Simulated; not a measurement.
{"series": "Adsorption of ethyl compounds, EtX, on a free monolayer of MoS₂", "what_changes": "the head group X", "about": "These values are gathered from the members' own records, and the series may have further members that aren't given here. A pair of members is compared in the methods that have both. The methods disagree on it if two put it in opposite orders, each by more than any stated margin, and it's otherwise too close to tell if one is within that margin. Signs are counted likewise. A percentage is null where the mean size is within the margin. Agreement between methods doesn't show that they're right.", "quantities": [{"quantity": "adsorption energy, in eV", "methods_and_checks": ["Plane-wave PAW DFT, with one adsorbate in a periodic slab's cell. A learned potential proposed the poses, r²SCAN+rVV10 relaxed the best, and the other functionals took its lowest structure, which they relaxed again on metals and left as it was elsewhere, so another form may be lower in them. Each value is for the lowest structure found in which the adsorbate stays whole, counted from the clean slab and the free adsorbate, and is negative for binding. A member that reacted in every start, or in effect in its lowest structure, is missing. Reactions weren't searched for and no barrier was calculated, so a member with no remark on a lower product may be only metastable too. Members can also differ in their cell, as each one's coverage shows, and unlike surfaces in their slab's thickness and in how fully they're ended."], "members": [{"member": "C2H6", "note": "0.7 per nm²; no bond to the surface; its class is unchecked against measurements", "r²SCAN+rVV10": -0.19, "rev-vdW-DF2": -0.19, "RPBE-D3": -0.24, "HSE06-D3": -0.28, "ωB97M-V": -0.24}, {"member": "EtNH2", "note": "0.7 per nm²; no bond to the surface; its class is unchecked against measurements", "r²SCAN+rVV10": -0.32, "rev-vdW-DF2": -0.32, "RPBE-D3": -0.33, "HSE06-D3": -0.4, "ωB97M-V": -0.35}, {"member": "EtOH", "note": "0.7 per nm²; no bond to the surface; its class is unchecked against measurements", "r²SCAN+rVV10": -0.29, "rev-vdW-DF2": -0.28, "RPBE-D3": -0.3, "HSE06-D3": -0.35, "ωB97M-V": -0.33}, {"member": "EtSH", "note": "0.7 per nm²; no bond to the surface; its class is unchecked against measurements", "r²SCAN+rVV10": -0.33, "rev-vdW-DF2": -0.33, "RPBE-D3": -0.38, "HSE06-D3": -0.48, "ωB97M-V": -0.39}, {"member": "EtCOOH", "note": "0.7 per nm²; no bond to the surface; its class is unchecked against measurements", "r²SCAN+rVV10": -0.38, "rev-vdW-DF2": -0.36, "RPBE-D3": -0.39, "HSE06-D3": -0.48, "ωB97M-V": -0.45}], "agreement": {"margin": 0.05, "all methods": {"on_each_member's_sign": {"agree": 5, "disagree": 0}, "on_each_pair's_order": {"agree": 5, "disagree": 0, "too_close_to_tell": 5}}, "rev-vdW-DF2 against r²SCAN+rVV10": {"on_each_member's_sign": {"agree": 5, "disagree": 0}, "on_each_pair's_order": {"agree": 5, "disagree": 0, "too_close_to_tell": 5}, "mean_difference": 0.006, "mean_absolute_difference_as_percent_of_the_mean_size": 2.0, "mean_absolute_difference_in_changes_between_members_as_percent_of_their_mean_size": 11.9}, "RPBE-D3 against r²SCAN+rVV10": {"on_each_member's_sign": {"agree": 5, "disagree": 0}, "on_each_pair's_order": {"agree": 6, "disagree": 0, "too_close_to_tell": 4}, "mean_difference": -0.026, "mean_absolute_difference_as_percent_of_the_mean_size": 8.6, "mean_absolute_difference_in_changes_between_members_as_percent_of_their_mean_size": 28.6}, "HSE06-D3 against r²SCAN+rVV10": {"on_each_member's_sign": {"agree": 5, "disagree": 0}, "on_each_pair's_order": {"agree": 6, "disagree": 0, "too_close_to_tell": 4}, "mean_difference": -0.096, "mean_absolute_difference_as_percent_of_the_mean_size": 31.8, "mean_absolute_difference_in_changes_between_members_as_percent_of_their_mean_size": 47.6}, "ωB97M-V against r²SCAN+rVV10": {"on_each_member's_sign": {"agree": 5, "disagree": 0}, "on_each_pair's_order": {"agree": 6, "disagree": 0, "too_close_to_tell": 4}, "mean_difference": -0.05, "mean_absolute_difference_as_percent_of_the_mean_size": 16.6, "mean_absolute_difference_in_changes_between_members_as_percent_of_their_mean_size": 23.8}}}]}